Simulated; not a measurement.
{"formula": "Fr2NaLuI6", "space_group": "Fm-3m", "property": "orbital make-up of the electronic states", "method": {"name": "r²SCAN+rVV10, with Löwdin's projections of the states", "program": "our DFT code", "known_error": "In our tests on 61 crystals, our DFT code and VASP agreed within 0.05 eV on a centre and 1 point on a share nine times in ten, but another choice of orbitals often changes a share by 10 to 60% of itself, and typically moves a centre by 0.1 eV, or by 0.3 for an early metal's d and 0.7 for a metal's p."}, "notes": ["Our DFT code projects the states on free atoms' orbitals, made orthogonal by Löwdin's method, and our own script averages over energy, so counts and shares are approximate.", "A shell's centre is the mean energy of the middle 80% of its filled states, over all its element's atoms, and its marks are the means around their 10% and 90% points. Its count includes its share of the bonds, so a formally empty shell has one too.", "Energies are from the valence-band top, and states are counted down to −12 eV, or −17 for Lu 5d and I 5p. A shell may have gaps between its marks, so its centre is a mean and needn't be a level. Weight in a distant band can pull a mark far out, and the centre too.", "The shares of the highest filled and the lowest empty state are means over any states that are degenerate with them. Those within 0.3 eV can differ, since a flatter band nearby can outweigh that state.", "The rest of the states lies in shells that aren't named, such as most elements' outer s, or in no orbital, as between the atoms. Most metals' empty p shells aren't projected on, so their neighbours' counts and shares take in part of that weight.", "The d shell of Lu is wide enough to take in part of the neighbours' states, so its weight in the filled states can be too high.", "r²SCAN puts Lu's filled 4f levels too high, so their centre is too shallow.", "These states are calculated without spin–orbit coupling, which would split I 5p and Lu 4f.", "The remaining notes are on the crystal's structure and ground state.", "Nearly all the compounds of Fr from which the hull is built are copies of like elements' compounds, so a missing competing phase is likelier than usual.", "The gap of a halide in r²SCAN+rVV10 is typically 25 to 35% too narrow, by our tests.", "With spin–orbit coupling a gap in r²SCAN+rVV10 is usually too narrow, so it needn't be nearer the real one than the gap without."], "structure": {"cell": {"a": 12.049}, "sites": [["Fr", "8c", 0.25, 0.25, 0.25], ["Na", "4a", 0, 0, 0], ["Lu", "4b", 0.5, 0.5, 0.5], ["I", "24e", 0.2554, 0, 0]], "relaxed_in": "r²SCAN+rVV10", "starting_structure": "a guess, made by putting other elements into another crystal's structure, with its cell estimated from like compounds, by learned potentials and a fit to DFT's volumes"}, "values": {"filled_shells": {"Lu 5d": {"electrons_per_atom": 1.9, "centre_eV": null, "lower_mark_eV": null, "upper_mark_eV": -1.3}, "Lu 4f": {"electrons_per_atom": 14.0, "centre_eV": -4.29, "lower_mark_eV": -4.3, "upper_mark_eV": -4.3}, "I 5p": {"electrons_per_atom": 5.5, "centre_eV": -1.25, "lower_mark_eV": -2.4, "upper_mark_eV": -0.3}}, "shares_within_0.3_eV_of_the_valence_band_top_percent": {"I 5p": 99, "the rest": 1}, "shares_within_0.3_eV_of_the_conduction_band_bottom_percent": {"Lu 5d": 75, "I 5p": 9, "the rest": 16}, "shares_of_the_highest_filled_state_percent": {"I 5p": 100}, "shares_of_the_lowest_empty_state_percent": {"Lu 5d": 73, "I 5p": 11, "the rest": 17}}, "ground_state": {"method": "r²SCAN+rVV10", "program": "our DFT code", "energy_above_hull_meV_per_atom": 4, "magnetic_order": "none"}, "notes_on_the_results": {"notes": ["Part of Lu 5d lies far down, among the s bands, which pull its lower mark down to −11.4 eV, and can pull its centre too, which comes out at −2.88 eV, so neither is given as a value."]}, "run_times": {"this_property": ["Our DFT code, r²SCAN+rVV10 single point with density of states (10 atoms, 4×4×4 k-mesh, 8×8×8 k-mesh for the density of states): 28 s on 16 vCPUs (Intel Xeon)."]}}